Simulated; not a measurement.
{"formula": "MnIr6In5", "space_group": "Cmmm", "property": "magnetic ground state among collinear orders", "method": {"name": "r²SCAN", "program": "dft", "known_error": "On metals of V to Ni other than oxides and halides in our tests, it told rightly whether a magnet has a net moment or is an antiferromagnet in 82 of 96, made strong magnets' net moments 14% too large on average, and gave moments to 13 of 22 that have no magnetic order. Its competing phases and elements may have used any of our builds. Put on one zero, their energies agreed within 0.13 meV per atom in nine of ten, but about one magnetic run in fifty ended in another state."}, "notes": ["The moments are spins alone, and a site's is that within a sphere whose radius is about 0.4 of its atom's shortest bond.", "A label such as Ir1 counts that element's sites, in the structure's order.", "The values with spin–orbit coupling rest on a further run, with no atom moved and the spins started along c. All the others leave it out.", "The polarisation is averaged over about 0.1 eV.", "Moments that are too large can reverse the polarisation's sign, as they do in iron.", "In our tests r²SCAN made most magnetic metals' net moments too large, a few by over half. A weak moment can be several times too large, and even a large one may not be real."], "caution": "Some of these results are doubtful; see the notes after them.", "values": {"magnetic_order": "ferromagnetic", "kind_of_order_is_decided_in_this_method": true, "net_moment_μB_per_formula_unit": 4.81, "magnetisation_T": 0.29, "site_moments_μB": {"Mn": 4.06, "Ir1": 0.17, "Ir2": 0.12}, "spin_polarisation_at_fermi_level_percent": 23, "with_spin_orbit": {"sizes_of_spin_moments_μB": {"Mn": 4.05, "Ir": 0.11}, "net_spin_moment_μB_per_formula_unit": 4.69}, "without_it_on_the_same_k_points": {"sizes_of_spin_moments_μB": {"Mn": 4.06, "Ir": 0.12}, "net_spin_moment_μB_per_formula_unit": 4.75}, "list_of_orders": [{"order": "spins opposed in none of the Mn–Mn pairs at 4.52 Å, half at 6.40 Å and none at 7.15 Å", "energy_meV_per_magnetic_atom": -2.3}, {"order": "parallel spins", "energy_meV_per_magnetic_atom": 0}, {"order": "spins opposed in all of the Mn–Mn pairs at 4.52 Å, all at 6.40 Å and half at 7.15 Å", "energy_meV_per_magnetic_atom": 11.5}, {"order": "spins opposed in none of the Mn–Mn pairs at 4.52 Å, all at 6.40 Å and none at 7.15 Å", "energy_meV_per_magnetic_atom": 16.4}]}, "structure": {"cell": {"a": 4.518, "b": 13.56, "c": 6.4}, "sites": [["Mn", "2a", 0, 0, 0], ["Ir", "4l", 0, 0.5, 0.2476], ["Ir", "8n", 0, 0.1654, 0.2466], ["In", "2d", 0, 0, 0.5], ["In", "4i", 0, 0.3363, 0], ["In", "4j", 0, 0.3328, 0.5]], "relaxed_in": "r²SCAN", "starting_structure": "a guess, made by putting other elements into a known structure and scaling its cell"}, "ground_state": {"method": "r²SCAN", "program": "dft", "energy_above_hull_meV_per_atom": 77}, "notes_on_the_results": {"notes": ["By their coarse meshes of k-points, the list's energies can be several meV off.", "This is the lowest state found from seven collinear starts. The list's distances and energies, per Mn, are from rougher runs with fewer k-points, on the structure relaxed from parallel spins. With the two compared states relaxed and with the full k-points, the best other state lies 10.8 meV per Mn higher. The list leaves out further states, from +19.3 up."]}}